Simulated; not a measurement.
{"formula": "BaGeB2S6", "space_group": "P1", "property": "effective masses", "method": {"name": "r²SCAN without spin–orbit coupling or phonons, as the bare bands' conductivity masses, averaged over each edge's carriers at 300 K", "program": "The DFT code and BoltzTraP2 26.3.1", "known_error": "In our tests against HSE06 with spin–orbit coupling, r²SCAN's mean masses were 8% off for the electrons of 12 semiconductors and 13% off for the holes of nine, which were mostly too light."}, "notes": ["A carrier's mass is the harmonic mean over directions.", "The distance to the next band is the least at one k-point, among the states within 0.1 eV of the edge.", "Coordinates of k are in the reciprocal axes of the conventional cell.", "The remaining notes are on the crystal's structure and ground state.", "The gap in r²SCAN is typically 20 to 30% too narrow, by our tests."], "caution": "Some of these results are doubtful; see the notes after them.", "values": {"electron_mass_mₑ": 1.4, "electron_masses_by_direction_mₑ": {"at 17° from the normal to the ab plane": 0.65, "at 17° from b": 2.4, "at 16° from a": 5.1}, "electron_density_of_states_mass_mₑ": 3.0, "effective_density_of_conduction_states_at_300_K_per_cm3": 1.3e+20, "conduction_bottom_at": "near k = (0.19, −0.37, 0.38)", "distance_to_the_next_conduction_band_eV": 0.31, "hole_mass_mₑ": 2.4, "hole_masses_by_direction_mₑ": {"at 20° from [111]": 1.2, "at 17° from [1−11]": 3.6, "at 21° from [10−1]": 6.2}, "hole_density_of_states_mass_mₑ": 6.2, "effective_density_of_valence_states_at_300_K_per_cm3": 3.9e+20, "valence_top_at": "near k = (0.28, 0.19, 0.3)", "distance_to_the_next_valence_band_eV": 0.15}, "structure": {"cell": {"a": 5.808, "b": 5.972, "c": 6.098, "alpha": 103.01, "beta": 98.23, "gamma": 100.74}, "sites": [["Ba", "1a", 0, 0, 0], ["Ge", "1a", 0.5357, 0.7843, 0.3986], ["B", "1a", 0.3787, 0.5214, 0.799], ["B", "1a", 0.8047, 0.3826, 0.5618], ["S", "1a", 0.108, 0.2837, 0.5994], ["S", "1a", 0.2628, 0.562, 0.0903], ["S", "1a", 0.4233, 0.8278, 0.7372], ["S", "1a", 0.6011, 0.1292, 0.3068], ["S", "1a", 0.6758, 0.4229, 0.8352], ["S", "1a", 0.8702, 0.6635, 0.451]], "relaxed_in": "r²SCAN", "starting_structure": "a guess, made by putting other elements into another crystal's structure, and relaxing or resizing it with learned potentials"}, "ground_state": {"method": "r²SCAN", "program": "dft", "energy_above_hull_meV_per_atom": 0, "magnetic_order": "none"}, "notes_on_the_results": {"notes": ["HSE06 puts the conduction bottom at zone-boundary point k = (0, 0.5, −0.5), so the electrons' masses may differ from these.", "HSE06 puts the valence top at Γ, so the holes' masses may differ from these."]}, "run_times": {"this_property": ["r²SCAN single point with band energies, 5 runs (10 atoms, 48 k-points): from 10 s (bands at 141 k-points) to 24 s (bands at 320 k-points) on 16 vCPUs (AMD EPYC), summing to 81 s.", "r²SCAN single point with band energies (10 atoms, 48 k-points, bands at 2 k-points): 10 s on 4 vCPUs (AMD EPYC).", "BoltzTraP2, band interpolation and Boltzmann transport (10 atoms, 5 bands, 665 irreducible k-points): 15 s on 4 vCPUs (AMD EPYC).", "Together these used 23 vCPU-minutes."]}}